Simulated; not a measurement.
{"material": "P6₃/m Si₃N₄(10-10) on P-3m1 CaMg₂As₂(0001)", "family": "junctions of semiconductors and insulators", "design": {"substrate": "CaMg2As2", "film": "Si3N4", "fit": 1}, "method": "One abrupt interface between two stoichiometric slabs in vacuum, at 0 K, with the film strained to the substrate. Indices are on the axes of each space group's standard setting. Each crystal was relaxed beforehand in r²SCAN+rVV10 in VASP. The learned potential PET-MAD ranked its faces and endings, and with D3 chose the arrangement, and but for magnetic metals and some other magnets set the film's thinning and inner displacements and each slab's far face, which DFT holds as they are. r²SCAN+rVV10 in our DFT code (PAW, 480 eV, dipole correction) relaxed up to 6 Å on each side of the interface, and the same atoms of each slab alone, for up to three pairs of endings. The values are those of the pair with the highest work of separation less the cost of its two cuts, which is the potential's less what the bare slabs gain in DFT. Band edges are those of the unstrained bulk crystals in HSE06, plus any spin–orbit shift from r²SCAN in VASP, lined up by the atoms' potentials in each slab's middle, and followed to the interface along any field there.", "check_against_measurements": {"summary": "The valence offsets were compared with published measurements on 103 pairs, whatever face was measured, and the conduction offsets on 40, many of them derived from measured gaps. They were 0.91 and 0.93 eV off (root mean square). Half of the valence offsets were within 0.38 eV, but 19 missed by over 1 eV, and the worst by 3.9 eV. Sorted afterwards, those with a face that is said to be made neutral by a partly filled plane, or with a warning of a field, did no better than predicting no change, and those with a gap of over 6 eV were about 1.2 eV off. The work and the dipole are unchecked. About a fifth of the library was added after this comparison: most of its magnets, ordered alloys and semimetals, every crystal of over 24 atoms, and those with Pr, Nd or a noble gas.", "properties": {"valence offset": {"bar": "missed, with a mean error in a change of 0.92 eV, against a bar of 0.35 and 1.76 for predicting no change", "least_change_taken_as_resolved": "0.95 eV"}, "conduction offset": {"bar": "missed, with a mean error in a change of 0.70 eV, against a bar of 0.35 and 1.42 for predicting no change", "least_change_taken_as_resolved": "0.95 eV"}}}, "warnings": ["Nothing tests how far the two crystals would react in time, or whether this interface could be grown. Other faces, endings or oxygen contents can give very different values."], "caution": "Some of these results are doubtful; see the notes after them.", "substrate": {"formula": "CaMg2As2", "space_group": "P-3m1", "lattice_lengths_A": [4.335, 4.335, 7.099], "face": "(0001)", "cells_in_the_ending": 1, "outer_planes_before_relaxing": "Mg, As at 0.8 Å, Ca at 2.6 Å", "on_the_relaxed_bare_face": "each element's outermost atom lies at a depth of 0.0 Å for Mg, 0.6 Å for As and 2.5 Å for Ca", "hse06_gap_eV": 1.84, "r2scan_rvv10_gap_without_spin_orbit_coupling_eV": 1.64, "spin_orbit_coupling_included": true, "bare_ionisation_energy_eV": 3.96, "bare_electron_affinity_eV": 2.12}, "film": {"formula": "Si3N4", "space_group": "P6_3/m", "lattice_lengths_A": [7.597, 7.597, 2.903], "face": "(10-10)", "cells_in_the_ending": 1, "outer_planes_before_relaxing": "Si, N₃ at 0.6 Å, Si at 1.1 Å, Si at 1.5 Å", "on_the_relaxed_bare_face": "each element's outermost atom lies at a depth of 0.0 Å for N and 0.1 Å for Si", "note": "The lattice lengths are the unstrained crystal's, and the bare levels the strained film's.", "hse06_gap_eV": 5.79, "r2scan_rvv10_gap_without_spin_orbit_coupling_eV": 4.97, "spin_orbit_coupling_included": false, "bare_ionisation_energy_eV": 7.82, "bare_electron_affinity_eV": 2.03}, "fit": "3 cells of Si₃N₄(10-10) on 4 of CaMg₂As₂(0001), with [1-210] along [1-100], in 65.1 Å² and 186 atoms; the film is strained by −0.4% and −1.2% in the plane and +0.7% along its normal", "values": {"valence_offset_eV": -1.94, "conduction_offset_eV": 2.0, "work_of_separation_J_per_m2": 2.23, "shortest_distance_across_A": 2.06, "interface_dipole_eV": 1.92, "alignment": "straddling (type I), with the lower conduction edge in CaMg₂As₂ and the higher valence edge in CaMg₂As₂"}, "standard_errors": {}, "definitions": {"valence_offset_eV": "The film's valence edge less the substrate's.", "conduction_offset_eV": "The film's conduction edge less the substrate's.", "work_of_separation_J_per_m2": "The energy to part the interface into two relaxed slabs, with the film still strained.", "shortest_distance_across_A": "The shortest distance between an atom of the substrate and one of the film.", "interface_dipole_eV": "How far joining raises the film's levels against the substrate's, from where a common vacuum level puts them."}, "search": ["the learned potential PET-MAD, with D3's dispersion, relaxed 32 placings, and has a work of separation of 2.20 J/m² for this one", "CaMg₂As₂ ends, before relaxing and in one cell of its face, in Mg, As at 0.8 Å, Ca at 2.6 Å", "Si₃N₄ ends, before relaxing and in one cell of its face, in Si, N₃ at 0.6 Å, Si at 1.1 Å, Si at 1.5 Å"], "other_endings": [], "bonding": "shortest distance across 2.06 Å (N–Mg, the film's atom first); contacts within 1.17 times their covalent radii and 0.7 Å of both atoms' shortest: N–Mg 10.8 per nm² at 2.06–2.44 Å, Si–As 4.6 per nm² at 2.28–2.48 Å, Si–Mg 3.1 per nm² at 2.84 Å", "structure": {"cell_A": [[0.0, 7.509, 0.0], [-8.671, 0.0, 0.0], [0.0, 0.0, 53.76]], "symbols": "Mg As Ca As Mg Mg As Ca As Mg Mg As Ca As Mg Mg As Ca As Mg Mg As Ca As Mg Mg As Ca As Mg Mg As Ca As Mg Mg As Ca As Mg Mg As Ca As Mg Mg As Ca As Mg Mg As Ca As Mg Mg As Ca As Mg Si N N N Si Si N N Si Si N N N Si Si N N N Si Si N N Si Si N N N Si Si N N N Si Si N N Si Si N N N Si Si N N N Si Si N N Si Si N N N Si Si N N N Si Si N N Si Si N N N Si Si N N N Si Si N N Si Si N N N Si Si N N N Si Si N N Si Si N N N Si Si N N N Si Si N N Si Si N N N Si Si N N N Si Si N N Si Si N N N Si", "substrate_atoms": 60, "positions_from_the_learned_potential_A": [[-2.17, 1.26, 7.38], [-4.34, 2.51, 8.0], [-4.33, 0.0, 9.83], [-2.17, 1.25, 11.58], [-4.34, 2.5, 12.4], [-2.17, 1.25, 14.3], [-4.34, 2.5, 15.12], [-4.34, -0.0, 16.9], [-2.17, 1.25, 18.68], [-4.34, 2.5, 19.5], [-2.17, 1.25, 21.4], [-4.34, 2.54, 22.22], [-4.34, 0.01, 23.84], [-2.17, 1.25, 25.37], [-4.34, 2.31, 26.26], [-4.34, 5.01, 7.38], [-6.5, 6.26, 8.0], [-6.5, 3.76, 9.83], [-4.34, 5.01, 11.58], [-6.5, 6.26, 12.4], [-4.34, 5.01, 14.3], [-6.5, 6.26, 15.12], [-6.5, 3.75, 16.9], [-4.34, 5.01, 18.68], [-6.5, 6.26, 19.5], [-4.34, 5.01, 21.4], [-6.5, 6.23, 22.2], [-6.65, 3.78, 24.06], [-4.33, 4.94, 26.42], [-5.92, 7.23, 27.27], [-6.51, 1.26, 7.38], [-0.0, 2.51, 8.0], [-8.67, 0.0, 9.83], [-6.5, 1.25, 11.58], [0.0, 2.5, 12.4], [-6.5, 1.25, 14.3], [0.0, 2.5, 15.12], [0.0, 0.0, 16.9], [-6.5, 1.25, 18.68], [0.0, 2.5, 19.5], [-6.5, 1.25, 21.4], [-0.0, 2.51, 22.19], [-8.67, 7.46, 23.92], [-6.5, 1.25, 25.38], [-8.67, 0.82, 27.1], [-0.0, 5.01, 7.38], [-2.17, 6.26, 8.0], [-2.16, 3.76, 9.83], [-8.67, 5.01, 11.58], [-2.17, 6.26, 12.4], [0.0, 5.01, 14.3], [-2.17, 6.26, 15.12], [-2.17, 3.75, 16.9], [0.0, 5.01, 18.68], [-2.17, 6.26, 19.5], [0.0, 5.01, 21.4], [-2.17, 6.23, 22.2], [-2.02, 3.79, 24.06], [-8.66, 5.2, 25.89], [-2.76, 7.25, 27.28], [-7.22, 4.08, 46.24], [-8.66, 0.56, 46.38], [-8.67, 3.28, 46.32], [-7.22, 5.69, 46.06], [-8.67, 6.62, 45.66], [-8.67, 1.77, 45.31], [-7.22, 2.07, 44.36], [-8.67, 6.66, 43.91], [-7.22, 6.73, 42.96], [-7.22, 2.19, 42.62], [-8.67, 3.02, 42.16], [-7.22, 5.37, 41.91], [-7.22, 0.61, 41.94], [-8.67, 4.57, 41.42], [-7.22, 0.38, 40.22], [-8.67, 4.35, 39.71], [-8.67, 7.09, 39.71], [-7.22, 1.94, 39.5], [-8.67, 2.77, 39.03], [-8.67, 5.72, 38.66], [-7.22, 5.76, 37.71], [-8.67, 2.94, 37.31], [-7.22, 2.98, 36.36], [-7.22, 5.94, 35.98], [-8.67, 6.76, 35.52], [-7.22, 1.62, 35.3], [-7.22, 4.35, 35.31], [-8.67, 0.82, 34.8], [-7.22, 4.13, 33.6], [-8.67, 0.62, 33.06], [-8.67, 3.35, 33.06], [-7.23, 5.72, 32.94], [-8.67, 6.52, 32.46], [-8.67, 1.99, 32.0], [-7.23, 2.04, 31.02], [-8.67, 6.57, 30.74], [-7.24, 6.62, 29.8], [-7.23, 1.97, 29.27], [-8.67, 2.77, 28.6], [-7.18, 5.14, 28.83], [-7.27, 0.38, 28.68], [-8.67, 4.48, 28.06], [-1.44, 4.08, 46.24], [-2.88, 0.56, 46.38], [-2.89, 3.28, 46.32], [-1.44, 5.69, 46.06], [-2.89, 6.62, 45.66], [-2.89, 1.77, 45.31], [-1.44, 2.07, 44.36], [-2.89, 6.66, 43.91], [-1.44, 6.73, 42.96], [-1.44, 2.19, 42.62], [-2.89, 3.02, 42.16], [-1.44, 5.37, 41.91], [-1.44, 0.61, 41.94], [-2.89, 4.57, 41.42], [-1.44, 0.38, 40.22], [-2.89, 4.35, 39.71], [-2.89, 7.09, 39.71], [-1.44, 1.94, 39.5], [-2.89, 2.77, 39.03], [-2.89, 5.72, 38.66], [-1.44, 5.76, 37.71], [-2.89, 2.94, 37.31], [-1.44, 2.98, 36.36], [-1.44, 5.94, 35.98], [-2.89, 6.76, 35.52], [-1.44, 1.62, 35.3], [-1.44, 4.35, 35.31], [-2.89, 0.82, 34.8], [-1.44, 4.13, 33.6], [-2.88, 0.62, 33.09], [-2.89, 3.35, 33.05], [-1.44, 5.72, 32.94], [-2.87, 6.53, 32.48], [-2.88, 1.97, 32.0], [-1.44, 2.04, 31.02], [-2.85, 6.71, 30.77], [-1.43, 6.62, 29.8], [-1.44, 1.97, 29.27], [-2.92, 2.71, 28.7], [-1.48, 5.14, 28.83], [-1.4, 0.38, 28.68], [-2.99, 4.4, 28.48], [-4.33, 4.08, 46.24], [-5.77, 0.56, 46.38], [-5.78, 3.28, 46.32], [-4.33, 5.69, 46.06], [-5.78, 6.62, 45.66], [-5.78, 1.77, 45.31], [-4.33, 2.07, 44.36], [-5.78, 6.66, 43.91], [-4.33, 6.73, 42.96], [-4.33, 2.19, 42.62], [-5.78, 3.02, 42.16], [-4.33, 5.37, 41.91], [-4.33, 0.61, 41.94], [-5.78, 4.57, 41.42], [-4.33, 0.38, 40.22], [-5.78, 4.35, 39.71], [-5.78, 7.09, 39.71], [-4.33, 1.94, 39.5], [-5.78, 2.77, 39.03], [-5.78, 5.72, 38.66], [-4.33, 5.76, 37.71], [-5.78, 2.94, 37.31], [-4.33, 2.98, 36.36], [-4.33, 5.94, 35.98], [-5.78, 6.76, 35.52], [-4.33, 1.62, 35.3], [-4.33, 4.35, 35.31], [-5.78, 0.82, 34.8], [-4.33, 4.13, 33.6], [-5.78, 0.62, 33.08], [-5.77, 3.35, 33.05], [-4.33, 5.72, 32.92], [-5.79, 6.53, 32.48], [-5.79, 1.97, 32.0], [-4.33, 1.94, 31.03], [-5.82, 6.71, 30.77], [-4.33, 6.61, 29.92], [-4.33, 1.85, 29.3], [-5.74, 2.7, 28.7], [-4.33, 4.99, 29.36], [-4.34, 0.25, 28.63], [-5.68, 4.4, 28.48]], "relaxed_positions_A": [[-2.17, 1.26, 7.38], [-4.34, 2.51, 8.0], [-4.33, 0.0, 9.83], [-2.17, 1.25, 11.58], [-4.34, 2.5, 12.4], [-2.17, 1.25, 14.3], [-4.34, 2.5, 15.12], [-4.34, 0.0, 16.9], [-2.17, 1.25, 18.68], [-4.34, 2.5, 19.5], [-2.17, 1.25, 21.4], [-4.34, 2.54, 22.23], [-4.33, 0.05, 23.86], [-2.16, 1.28, 25.46], [-4.33, 2.34, 26.3], [-4.34, 5.01, 7.38], [-6.5, 6.26, 8.0], [-6.5, 3.76, 9.83], [-4.34, 5.01, 11.58], [-6.5, 6.26, 12.4], [-4.34, 5.01, 14.3], [-6.5, 6.26, 15.12], [-6.5, 3.75, 16.9], [-4.34, 5.01, 18.68], [-6.5, 6.26, 19.5], [-4.34, 5.01, 21.4], [-6.5, 6.23, 22.22], [-6.66, 3.76, 24.03], [-4.33, 4.95, 26.5], [-5.91, 7.26, 27.34], [-6.51, 1.26, 7.38], [-0.0, 2.51, 8.0], [-8.67, 0.0, 9.83], [-6.5, 1.25, 11.58], [0.0, 2.5, 12.4], [-6.5, 1.25, 14.3], [0.0, 2.5, 15.12], [0.0, 0.0, 16.9], [-6.5, 1.25, 18.68], [0.0, 2.5, 19.5], [-6.5, 1.25, 21.4], [0.0, 2.51, 22.19], [-8.67, 7.47, 23.97], [-6.51, 1.28, 25.46], [-8.67, 0.85, 27.17], [-0.0, 5.01, 7.38], [-2.17, 6.26, 8.0], [-2.16, 3.76, 9.83], [-8.67, 5.01, 11.58], [-2.17, 6.26, 12.4], [0.0, 5.01, 14.3], [-2.17, 6.26, 15.12], [-2.17, 3.75, 16.9], [0.0, 5.01, 18.68], [-2.17, 6.26, 19.5], [0.0, 5.01, 21.4], [-2.17, 6.23, 22.22], [-2.01, 3.76, 24.03], [-8.67, 5.13, 25.92], [-2.76, 7.26, 27.34], [-7.23, 4.08, 46.31], [-8.67, 0.56, 46.46], [-8.67, 3.29, 46.4], [-7.22, 5.69, 46.14], [-8.67, 6.62, 45.73], [-8.67, 1.78, 45.39], [-7.22, 2.07, 44.43], [-8.67, 6.66, 43.98], [-7.22, 6.73, 43.04], [-7.22, 2.2, 42.69], [-8.67, 3.02, 42.24], [-7.22, 5.37, 41.98], [-7.22, 0.61, 42.02], [-8.67, 4.58, 41.49], [-7.22, 0.38, 40.3], [-8.67, 4.36, 39.78], [-8.67, 7.09, 39.79], [-7.22, 1.95, 39.57], [-8.67, 2.77, 39.11], [-8.67, 5.73, 38.74], [-7.22, 5.76, 37.78], [-8.67, 2.95, 37.39], [-7.22, 2.99, 36.43], [-7.22, 5.94, 36.06], [-8.67, 6.76, 35.6], [-7.22, 1.62, 35.38], [-7.22, 4.36, 35.39], [-8.67, 0.82, 34.87], [-7.22, 4.14, 33.67], [-8.67, 0.62, 33.14], [-8.67, 3.35, 33.14], [-7.23, 5.72, 33.03], [-8.67, 6.52, 32.53], [-8.67, 1.99, 32.07], [-7.23, 2.04, 31.09], [-8.67, 6.57, 30.81], [-7.24, 6.62, 29.86], [-7.23, 1.98, 29.34], [-8.67, 2.77, 28.68], [-7.18, 5.15, 28.88], [-7.26, 0.39, 28.75], [-8.67, 4.48, 28.11], [-1.45, 4.08, 46.31], [-2.89, 0.56, 46.46], [-2.89, 3.29, 46.4], [-1.44, 5.69, 46.14], [-2.89, 6.62, 45.73], [-2.89, 1.78, 45.39], [-1.44, 2.07, 44.43], [-2.89, 6.66, 43.98], [-1.44, 6.73, 43.04], [-1.44, 2.2, 42.69], [-2.89, 3.02, 42.24], [-1.44, 5.37, 41.98], [-1.44, 0.61, 42.02], [-2.89, 4.58, 41.49], [-1.44, 0.38, 40.3], [-2.89, 4.36, 39.78], [-2.89, 7.09, 39.79], [-1.44, 1.95, 39.57], [-2.89, 2.77, 39.11], [-2.89, 5.73, 38.74], [-1.44, 5.76, 37.78], [-2.89, 2.95, 37.39], [-1.44, 2.99, 36.43], [-1.44, 5.94, 36.06], [-2.89, 6.76, 35.6], [-1.44, 1.62, 35.38], [-1.44, 4.36, 35.39], [-2.89, 0.82, 34.87], [-1.44, 4.14, 33.67], [-2.88, 0.63, 33.16], [-2.89, 3.35, 33.13], [-1.44, 5.72, 33.03], [-2.88, 6.54, 32.55], [-2.88, 1.97, 32.07], [-1.44, 2.04, 31.09], [-2.85, 6.71, 30.85], [-1.43, 6.62, 29.86], [-1.44, 1.98, 29.34], [-2.92, 2.71, 28.78], [-1.49, 5.15, 28.88], [-1.41, 0.39, 28.75], [-2.99, 4.41, 28.51], [-4.34, 4.08, 46.31], [-5.78, 0.56, 46.46], [-5.78, 3.29, 46.4], [-4.33, 5.69, 46.14], [-5.78, 6.62, 45.73], [-5.78, 1.78, 45.39], [-4.33, 2.07, 44.43], [-5.78, 6.66, 43.98], [-4.33, 6.73, 43.04], [-4.33, 2.2, 42.69], [-5.78, 3.02, 42.24], [-4.33, 5.37, 41.98], [-4.33, 0.61, 42.02], [-5.78, 4.58, 41.49], [-4.33, 0.38, 40.3], [-5.78, 4.36, 39.78], [-5.78, 7.09, 39.79], [-4.33, 1.95, 39.57], [-5.78, 2.77, 39.11], [-5.78, 5.73, 38.74], [-4.33, 5.76, 37.78], [-5.78, 2.95, 37.39], [-4.33, 2.99, 36.43], [-4.33, 5.94, 36.06], [-5.78, 6.76, 35.6], [-4.33, 1.62, 35.38], [-4.33, 4.36, 35.39], [-5.78, 0.82, 34.87], [-4.33, 4.14, 33.67], [-5.79, 0.63, 33.16], [-5.78, 3.35, 33.13], [-4.33, 5.73, 33.0], [-5.79, 6.54, 32.55], [-5.78, 1.97, 32.07], [-4.33, 1.95, 31.1], [-5.82, 6.71, 30.85], [-4.33, 6.61, 29.99], [-4.33, 1.86, 29.36], [-5.75, 2.71, 28.78], [-4.33, 4.99, 29.43], [-4.33, 0.26, 28.71], [-5.67, 4.41, 28.51]], "largest_force_eV_per_A": 0.059}, "notes_on_the_results": {"warnings": ["Alone, the slab of Si₃N₄ has states deep in its gap, as a face that isn't fully reconstructed does. Its bare levels, the dipole and the work may therefore be far from a real surface's, and so may the line-up where the crystals hardly bond.", "The joined cell has rearranged, moving an atom of Mg in CaMg₂As₂ by 1.7 Å, and another search could end elsewhere.", "The crystals have begun to react or mix, and the values include that. These atoms have lost at least half of their shortest bonds to their own crystal, and are bonded to the other: 1 As of CaMg₂As₂ (from Mg to Si)."]}, "run_times": ["structure search with the learned potential PET-MAD and D3 (186 atoms): 481 s on 16 vCPUs (Intel Xeon).", "r²SCAN+rVV10 potentials and edges of a bulk crystal in our DFT code, 2 runs (5 to 14 atoms): 7 to 8 s each on 16 vCPUs (AMD EPYC).", "HSE06 band edges of a bulk crystal in our DFT code, 2 runs (5 to 14 atoms): 8 to 12 s each on 16 vCPUs (AMD EPYC).", "r²SCAN+rVV10 relaxation of a slab in our DFT code, 3 runs (60 to 186 atoms): 22 to 292 s each on 16 vCPUs (AMD EPYC).", "r²SCAN+rVV10 single point of a slab in our DFT code, 3 runs (60 to 186 atoms): 79 to 374 s each on 16 vCPUs (AMD EPYC)."]}